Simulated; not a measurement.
{"property": "segregation of a dopant, solute or vacancy to a planar fault", "host": "SiC", "host_structure": "4H", "fault": "quadruple Shockley stacking fault (4,4) on (0 0 0 1)", "guest": "B on a site of Si, at a charge of −1", "series": ["Guests on sites of Si at the quadruple Shockley stacking fault (4,4) on (0 0 0 1) in 4H-SiC"], "definition": "A segregation energy is that of the cell with the guest at a site, less that with it at the reference, 14.2 Å from the fault's middle. A negative one means that the fault binds the guest. The fault's numbers are Zhdanov's, counted towards the Si face. The cell has a uniform background of opposite charge, and no free carriers. The record is for this charge alone, which needn't be the stable one. The fault is polar: in r²SCAN an electron's potential energy steps by −0.251 eV across it, as the height rises towards the cation face. So a negative guest lies 0.251 eV higher anywhere below the fault, until free carriers screen the step. Its energies are shifted to count from the crystal on the other side, with the repeated cell's own field taken out. Every method takes r²SCAN's step, so they agree more than they otherwise would. The perfect crystal has two unlike sites, and the reference is the lower, which is hexagonal. Far from the fault the cubic one lies 0.039 eV higher in r²SCAN, and that much of such a site's energy isn't the fault's doing.", "method": "r²SCAN in VASP 6.6.1, with plane waves and PAW, in a fixed periodic cell of 288 sites, in which the faults lie 30 Å apart and the guest 10.7 Å from its images. The learned potential PET-MAD, which knows no charge, relaxed 24 starts, with the guest or its neighbours pushed off each site. r²SCAN relaxed every atom, from each ideal site, shaken and without symmetry. It took the PAW files C, Si and B, and our own optimiser moved the atoms. Any Bader charges are critic2's, on VASP's grid, and any moments are within the PAW spheres. The plane waves had a cutoff of 500 eV, with Gaussian smearing of 0.01 eV, and energies are taken to zero width. The k-mesh was 2×2×1, shifted off Γ. Each final structure was run with and without spin, unless it had closed shells and a gap of over 0.4 eV, and the lower state kept. HSE06 and PBEsol repeated the main sites as single points on r²SCAN's structures, at 500 and 500 eV. The structures were scaled by 1.001 for PBEsol, which brings the pure host to that functional's own volume. HSE06 began from r²SCAN's spin, at the one k-point (¼, ¼, ¼) and with a coarser grid for the orbitals, and its energies add r²SCAN's change from those to its own mesh and grid. There is no spin–orbit coupling, and no vibration or temperature. Neighbours are listed out to 2.30 Å, or to 1.22 times the nearest one's distance if that is more. The clean fault's and the perfect crystal's values are from smaller cells, with their own meshes and cutoffs. VASP's warning BRMIX is harmless where it comes from starting a charged cell with neutral atoms' densities.", "known_errors": "No segregation energy has been checked against a measurement. Wider or longer cells moved ten guests' energies by 0.003 eV (3%) on average, and at most by 0.019. A search with about three times the starts, and harder shakes, changed one of 32 cases drawn at random by over 0.01 eV: an interstitial H, by 0.08. None of those guests had a lone pair. Any checks and tests that are quoted were made in another program, our DFT code, on like cells. On 33 cases in semiconductors, the two programs' segregation energies differed on average by 0.005 eV (2%) in r²SCAN and 0.004 (2%) in HSE06, and at most by 0.04 of 1.5 eV.", "segregation_energy_on_the_site_nearest_the_fault's_middle_eV": {"r2SCAN": 0.13, "HSE06": 0.13, "PBEsol": 0.131}, "agreement": "The methods agree on the sign. They span 0.001, or 1% of their mean size.", "lowest_site_near_the_fault": {"height_ang": 4.09, "segregation_energy_eV": {"r2SCAN": 0.106, "HSE06": 0.109, "PBEsol": 0.109}}, "sites": [{"height_ang": -0.95, "segregation_energy_eV": {"r2SCAN": 0.13, "HSE06": 0.13, "PBEsol": 0.131}, "r2SCAN": {"without_the_guest": {"stacking": "hexagonal", "neighbours_ang": "3 C at 1.885, 1 C at 1.893"}, "neighbours_ang": "3 C at 1.766, 1 C at 1.782", "move_off_the_site_ang": 0.0, "bader_charge_e": 1.8, "gap_on_a_mesh_that_misses_the_band_edges_eV": 2.24}}, {"height_ang": 1.57, "segregation_energy_eV": {"r2SCAN": 0.164, "HSE06": 0.166, "PBEsol": 0.16}, "r2SCAN": {"without_the_guest": {"stacking": "cubic", "neighbours_ang": "4 C at 1.884"}, "neighbours_ang": "4 C at 1.764", "move_off_the_site_ang": 0.01, "bader_charge_e": 1.8, "gap_on_a_mesh_that_misses_the_band_edges_eV": 2.29}}, {"height_ang": -3.46, "segregation_energy_eV": {"r2SCAN": 0.173}, "r2SCAN": {"without_the_guest": {"stacking": "cubic", "neighbours_ang": "4 C at 1.884"}, "neighbours_ang": "3 C at 1.765, 1 C at 1.772", "move_off_the_site_ang": 0.0, "bader_charge_e": 1.8, "gap_on_a_mesh_that_misses_the_band_edges_eV": 2.15}}, {"height_ang": 4.09, "segregation_energy_eV": {"r2SCAN": 0.106, "HSE06": 0.109, "PBEsol": 0.109}, "r2SCAN": {"without_the_guest": {"stacking": "cubic", "neighbours_ang": "3 C at 1.883, 1 C at 1.888"}, "neighbours_ang": "3 C at 1.766, 1 C at 1.771", "move_off_the_site_ang": 0.0, "bader_charge_e": 1.8, "gap_on_a_mesh_that_misses_the_band_edges_eV": 2.24}}, {"height_ang": -13.53, "segregation_energy_eV": {"r2SCAN": 0.29}, "r2SCAN": {"without_the_guest": {"stacking": "cubic", "neighbours_ang": "4 C at 1.884"}, "neighbours_ang": "4 C at 1.764", "move_off_the_site_ang": 0.01, "bader_charge_e": 1.8, "gap_on_a_mesh_that_misses_the_band_edges_eV": 2.05}}, {"height_ang": 14.15, "role": "the reference", "stands_at_eV": 0.0, "r2SCAN": {"without_the_guest": {"stacking": "hexagonal", "neighbours_ang": "3 C at 1.885, 1 C at 1.892"}, "neighbours_ang": "3 C at 1.766, 1 C at 1.781", "move_off_the_site_ang": 0.0, "bader_charge_e": 1.8, "gap_on_a_mesh_that_misses_the_band_edges_eV": 2.1}}], "clean_fault_r2SCAN": {"energy_mJ_per_m2": -4.2, "expansion_along_the_normal_ang": -0.015, "volume_for_each_site_ang3": 10.31}, "perfect_crystal_r2SCAN": {"space_group": "P6_3mc (186)", "unstrained_cell_to_which_the_indices_refer": {"a_ang": 3.076, "b_ang": 3.076, "c_ang": 10.071, "alpha": 90.0, "beta": 90.0, "gamma": 120.0}, "bulk_modulus_at_fixed_shape_and_sites_GPa": 228, "unstrained_gap_on_its_own_denser_mesh_eV": 2.61}, "structures_r2SCAN": {"about": "The atoms are those nearest the guest, in Å from it, with z along the fault's normal.", "cell_ang": [[9.228, -5.328, 0.0], [0.0, 10.655, 0.0], [0.0, 0.0, 30.199]], "at_a_height_of_-0.95_ang": ["B 0.000 0.000 0.000", "C -1.442 -0.833 -0.585", "C 0.000 1.666 -0.585", "C 1.443 -0.833 -0.585", "C 0.000 0.000 1.782", "Si -1.517 -0.876 -2.463", "Si 0.000 1.752 -2.463", "Si 1.518 -0.876 -2.463", "Si 0.000 1.744 2.475", "Si -1.510 -0.872 2.475", "Si 1.510 -0.872 2.475", "Si 1.514 2.623 0.001", "Si 3.029 0.000 0.001", "Si -1.514 -2.623 0.001", "Si 1.515 -2.623 0.001", "Si -3.029 0.000 0.001", "Si -1.514 2.623 0.001"], "at_the_reference": ["B 0.000 0.000 0.000", "C -1.442 -0.833 -0.586", "C 1.442 -0.833 -0.586", "C 0.000 1.665 -0.586", "C 0.000 0.000 1.781", "Si 0.000 1.751 -2.463", "Si -1.517 -0.876 -2.463", "Si 1.517 -0.876 -2.463", "Si 0.000 1.744 2.474", "Si -1.510 -0.872 2.474", "Si 1.510 -0.872 2.474", "Si 1.514 2.623 0.000", "Si 3.029 0.000 0.000", "Si -1.515 -2.623 0.000", "Si 1.515 -2.623 0.000", "Si -3.029 0.000 0.000", "Si -1.514 2.623 0.000"]}, "run_times": ["r²SCAN relaxation of the perfect crystal, in VASP (8 atoms): 614 s on 16 vCPUs (AMD EPYC).", "r²SCAN relaxation of a fault, with single points of it and of the perfect crystal, in VASP, 2 runs (24 to 48 atoms): 314 to 863 s each on 32 vCPUs (AMD EPYC).", "a search of a guest's sites and forms on the learned potential PET-MAD (288 atoms): 95 s on 16 vCPUs (Intel Xeon).", "r²SCAN runs of the wide cell without a guest, in VASP, 2 runs (288 atoms): 935 to 7,071 s each on 32 vCPUs (AMD EPYC, Intel Xeon).", "r²SCAN relaxation and single point of a guest at one site, in VASP, 6 runs (288 atoms): 3,061 to 7,038 s each on 32 vCPUs (AMD EPYC).", "HSE06 single points on r²SCAN's structures, in VASP, 4 runs (288 atoms): 2,177 to 3,247 s each on 32 vCPUs (AMD EPYC, Intel Xeon).", "PBEsol search for the perfect crystal's volume, in VASP (8 atoms): 41 s on 16 vCPUs (AMD EPYC).", "PBEsol single points on r²SCAN's structures, in VASP, 4 runs (288 atoms): 374 to 649 s each on 32 vCPUs (AMD EPYC)."]}